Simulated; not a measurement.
{"series": "Paramagnetic Ni on a site of a group-IV crystal, at the charge 0, with S = 1", "what_changes": "the host or the site, and with them perhaps the atom that holds the spin", "about": "These values are gathered from the members' own records, and the series may have further members that aren't given here. A pair of members is compared in the methods that have both. The methods disagree on it if two put it in opposite orders, each by more than any stated margin, and it's otherwise too close to tell if one is within that margin. Signs are counted likewise. A percentage is null where the mean size is within the margin. Agreement between methods doesn't show that they're right.", "quantities": [{"quantity": "the isotropic hyperfine coupling of ⁶¹Ni, in MHz", "methods_and_checks": ["These are calculated by DFT in VASP, in HSE06, a dielectric-dependent PBE0, r²SCAN and PBEsol, all at HSE06's static structure, with no spin–orbit coupling. Even in the hybrids, a small isotropic part can be off by tens of per cent or more for that reason, as each record's tests on radicals show. Each cell has one k-point. For the same spin density a coupling goes as 1/S. Against measured couplings, HSE06's median error in size was 7% for nuclei other than transition-metal guests' own, which passed our check, and 39% for those, which missed it: d³ and d⁵ ions were too small, and the d⁷ and d⁸ ions of Co, Ni and Cu too large."], "members": [{"member": "Ni_C(0) in diamond", "note": "the PAW file's error in its metal's a is large", "HSE06": 19.9, "DD-PBE0": 18.2, "r²SCAN": 21.3, "PBEsol": 10.1}, {"member": "Ni_Si(0) in 3C-SiC", "note": "its own record has a further note; the PAW file's error in its metal's a is large", "HSE06": 34.8, "DD-PBE0": 28.9, "r²SCAN": 28.2, "PBEsol": 18.0}, {"member": "Ni_Si(0) in 4H-SiC", "note": "on the hexagonal site of Si; the PAW file's error in its metal's a is large"}]}, {"quantity": "the net spin in the space that is nearer to the guest than to any other atom, in electrons", "methods_and_checks": ["These are calculated by DFT in VASP, in HSE06, a dielectric-dependent PBE0, r²SCAN and PBEsol, all at HSE06's static structure, with no spin–orbit coupling. Even in the hybrids, a small isotropic part can be off by tens of per cent or more for that reason, as each record's tests on radicals show. Each cell has one k-point. For the same spin density a coupling goes as 1/S. Against measured couplings, HSE06's median error in size was 7% for nuclei other than transition-metal guests' own, which passed our check, and 39% for those, which missed it: d³ and d⁵ ions were too small, and the d⁷ and d⁸ ions of Co, Ni and Cu too large."], "members": [{"member": "Ni_C(0) in diamond", "note": "the PAW file's error in its metal's a is large", "HSE06": 0.819, "DD-PBE0": 0.79, "r²SCAN": 0.779, "PBEsol": 0.723}, {"member": "Ni_Si(0) in 3C-SiC", "note": "its own record has a further note; the PAW file's error in its metal's a is large", "HSE06": 1.341, "DD-PBE0": 1.189, "r²SCAN": 1.073, "PBEsol": 0.824}, {"member": "Ni_Si(0) in 4H-SiC", "note": "on the hexagonal site of Si; the PAW file's error in its metal's a is large", "HSE06": 1.339, "DD-PBE0": 1.128, "r²SCAN": 1.094, "PBEsol": 0.89}], "agreement": {"margin": 0.02, "all methods": {"on_each_member's_sign": {"agree": 3, "disagree": 0}, "on_each_pair's_order": {"agree": 2, "disagree": 1}}, "DD-PBE0 against HSE06": {"on_each_member's_sign": {"agree": 3, "disagree": 0}, "on_each_pair's_order": {"agree": 2, "disagree": 0, "too_close_to_tell": 1}, "mean_difference": -0.131, "mean_absolute_difference_as_percent_of_the_mean_size": 11.2, "mean_absolute_difference_in_changes_between_members_as_percent_of_their_mean_size": 34.9}, "r²SCAN against HSE06": {"on_each_member's_sign": {"agree": 3, "disagree": 0}, "on_each_pair's_order": {"agree": 2, "disagree": 0, "too_close_to_tell": 1}, "mean_difference": -0.184, "mean_absolute_difference_as_percent_of_the_mean_size": 15.8, "mean_absolute_difference_in_changes_between_members_as_percent_of_their_mean_size": 43.7}, "PBEsol against HSE06": {"on_each_member's_sign": {"agree": 3, "disagree": 0}, "on_each_pair's_order": {"agree": 2, "disagree": 0, "too_close_to_tell": 1}, "mean_difference": -0.354, "mean_absolute_difference_as_percent_of_the_mean_size": 30.4, "mean_absolute_difference_in_changes_between_members_as_percent_of_their_mean_size": 80.7}}}]}